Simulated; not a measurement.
{"series": "Adsorption of HCl on layered materials, beyond DFT", "what_changes": "the material", "about": "These values are gathered from the members' own records, and the series may have further members that aren't given here. A pair of members is compared in the methods that have both. The methods disagree on it if two put it in opposite orders, each by more than any stated margin, and it's otherwise too close to tell if one is within that margin. Signs are counted likewise. A percentage is null where the mean size is within the margin. Agreement between methods doesn't show that they're right.", "quantities": [{"quantity": "adsorption energy, in eV", "methods_and_checks": ["Plane-wave PAW DFT, with one adsorbate in a periodic slab's cell. A learned potential proposed the poses, r²SCAN+rVV10 relaxed the best, and the other functionals took its lowest structure, which they relaxed again on metals and left as it was elsewhere, so another form may be lower in them. Each value is for the lowest structure found in which the adsorbate stays whole, counted from the clean slab and the free adsorbate, and is negative for binding. A member that reacted in every start, or in effect in its lowest structure, is missing. Reactions weren't searched for and no barrier was calculated, so a member with no remark on a lower product may be only metastable too. Members can also differ in their cell, as each one's coverage shows, and unlike surfaces in their slab's thickness and in how fully they're ended. The methods beyond DFT are single points on r²SCAN+rVV10's structures. The RPA takes the whole slab and PBEsol's orbitals, and rSE adds renormalised single excitations. A CCSD(T)-corrected value is RPA+rSE's on the slab, or failing that r²SCAN+rVV10's, plus CCSD(T)'s difference from it on a capped cluster."], "members": [{"member": "a free sheet of graphene", "note": "0.8 per nm²; no bond to the surface; in r²SCAN+rVV10 its class is unchecked against measurements; in RPA its class is unchecked against measurements", "RPA": -0.12, "r²SCAN+rVV10": -0.16, "rev-vdW-DF2": -0.15, "RPBE-D3": -0.18}, {"member": "graphite(0001)", "note": "0.8 per nm²; no bond to the surface; in r²SCAN+rVV10 its class is unchecked against measurements; in RPA its class is unchecked against measurements", "RPA": -0.13, "r²SCAN+rVV10": -0.18, "rev-vdW-DF2": -0.16, "RPBE-D3": -0.19}, {"member": "a free monolayer of h-BN", "note": "0.7 per nm²; hydrogen-bonded; in r²SCAN+rVV10 its class is unchecked against measurements; in CCSD(T) its class is unchecked against measurements", "CCSD(T)-corrected": -0.15, "RPA+rSE": -0.15, "RPA": -0.11, "r²SCAN+rVV10": -0.19, "rev-vdW-DF2": -0.18, "RPBE-D3": -0.21, "HSE06-D3": -0.2, "ωB97M-V": -0.17}, {"member": "a free monolayer of MoS₂", "note": "0.7 per nm²; hydrogen-bonded; in r²SCAN+rVV10 its class is unchecked against measurements; in RPA+rSE its class is unchecked against measurements", "RPA+rSE": -0.14, "RPA": -0.1, "r²SCAN+rVV10": -0.16, "rev-vdW-DF2": -0.16, "RPBE-D3": -0.19, "HSE06-D3": -0.23, "ωB97M-V": -0.16}, {"member": "a free monolayer of WS₂", "note": "0.7 per nm²; hydrogen-bonded; in r²SCAN+rVV10 its class is unchecked against measurements; in RPA+rSE its class is unchecked against measurements", "RPA+rSE": -0.14, "RPA": -0.1, "r²SCAN+rVV10": -0.16, "rev-vdW-DF2": -0.16, "RPBE-D3": -0.19, "HSE06-D3": -0.24, "ωB97M-V": -0.16}, {"member": "a free monolayer of WSe₂", "note": "0.7 per nm²; hydrogen-bonded; in r²SCAN+rVV10 its class is unchecked against measurements; in RPA+rSE its class is unchecked against measurements", "RPA+rSE": -0.14, "RPA": -0.1, "r²SCAN+rVV10": -0.16, "rev-vdW-DF2": -0.16, "RPBE-D3": -0.2, "HSE06-D3": -0.25, "ωB97M-V": -0.16}], "agreement": {"margin": 0.05, "all methods": {"on_each_member's_sign": {"agree": 6, "disagree": 0}, "on_each_pair's_order": {"agree": 0, "disagree": 0, "too_close_to_tell": 15}}, "r²SCAN+rVV10 against RPA": {"on_each_member's_sign": {"agree": 6, "disagree": 0}, "on_each_pair's_order": {"agree": 0, "disagree": 0, "too_close_to_tell": 15}, "mean_difference": -0.0583, "mean_absolute_difference_as_percent_of_the_mean_size": 53.0, "mean_absolute_difference_in_changes_between_members_as_percent_of_their_mean_size": null}, "rev-vdW-DF2 against RPA": {"on_each_member's_sign": {"agree": 6, "disagree": 0}, "on_each_pair's_order": {"agree": 0, "disagree": 0, "too_close_to_tell": 15}, "mean_difference": -0.0517, "mean_absolute_difference_as_percent_of_the_mean_size": 47.0, "mean_absolute_difference_in_changes_between_members_as_percent_of_their_mean_size": null}, "RPBE-D3 against RPA": {"on_each_member's_sign": {"agree": 6, "disagree": 0}, "on_each_pair's_order": {"agree": 0, "disagree": 0, "too_close_to_tell": 15}, "mean_difference": -0.0833, "mean_absolute_difference_as_percent_of_the_mean_size": 75.8, "mean_absolute_difference_in_changes_between_members_as_percent_of_their_mean_size": null}, "RPA+rSE against RPA": {"on_each_member's_sign": {"agree": 4, "disagree": 0}, "on_each_pair's_order": {"agree": 0, "disagree": 0, "too_close_to_tell": 6}, "mean_difference": -0.04, "mean_absolute_difference_as_percent_of_the_mean_size": 39.0, "mean_absolute_difference_in_changes_between_members_as_percent_of_their_mean_size": null}, "HSE06-D3 against RPA": {"on_each_member's_sign": {"agree": 4, "disagree": 0}, "on_each_pair's_order": {"agree": 0, "disagree": 0, "too_close_to_tell": 6}, "mean_difference": -0.128, "mean_absolute_difference_as_percent_of_the_mean_size": 124.4, "mean_absolute_difference_in_changes_between_members_as_percent_of_their_mean_size": null}, "ωB97M-V against RPA": {"on_each_member's_sign": {"agree": 4, "disagree": 0}, "on_each_pair's_order": {"agree": 0, "disagree": 0, "too_close_to_tell": 6}, "mean_difference": -0.06, "mean_absolute_difference_as_percent_of_the_mean_size": 58.5, "mean_absolute_difference_in_changes_between_members_as_percent_of_their_mean_size": null}}}]}